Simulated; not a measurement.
{"series": "The slip by 1/2[1 -1 1] on (1 1 0) in B2 NiAl, by biaxial strain", "what_changes": "the biaxial strain", "about": "These values are gathered from the members' own records, and the series may have further members that aren't given here. A pair of members is compared in the methods that have both. The methods disagree on it if two put it in opposite orders, each by more than any stated margin, and it's otherwise too close to tell if one is within that margin. Signs are counted likewise. A percentage is null where the mean size is within the margin. Agreement between methods doesn't show that they're right.", "quantities": [{"quantity": "the highest energy on the straight path, in mJ/m²", "methods_and_checks": [{"for": ["−2% of biaxial strain", "+2% of biaxial strain"], "about": "r²SCAN relaxed a member in the DFT code, with plane waves and PAW, and any other functional is a single point on that structure, scaled to its own volume but for HSE06 and TASK. The strain lies in the fault's plane, and the crystal is free along the normal. The energy of slip hasn't been checked against measurements. The effect of strain or of carriers hasn't been checked against measurements."}, {"for": ["none"], "about": "r²SCAN relaxed a member in the DFT code, with plane waves and PAW, and any other functional is a single point on that structure, scaled to its own volume but for HSE06 and TASK. The energy of slip hasn't been checked against measurements."}], "members": [{"member": "−2% of biaxial strain", "r2SCAN": 942.0, "PBEsol": 887.0, "RPBE": 779.0, "LDA": 927.0}, {"member": "none", "r2SCAN": 941.0, "PBEsol": 889.0, "RPBE": 778.0, "LDA": 931.0}, {"member": "+2% of biaxial strain", "note": "The free path is highest at its end, so no barrier holds the fault there. Before that it peaks near 0.5 of the vector, at about 784 mJ/m² in r²SCAN, and dips.", "r2SCAN": 930.0, "PBEsol": 881.0, "RPBE": 768.0, "LDA": 923.0}], "agreement": {"margin": 5.0, "all methods": {"on_each_member's_sign": {"agree": 3, "disagree": 0}, "on_each_pair's_order": {"agree": 1, "disagree": 0, "too_close_to_tell": 2}}, "PBEsol against r2SCAN": {"on_each_member's_sign": {"agree": 3, "disagree": 0}, "on_each_pair's_order": {"agree": 2, "disagree": 0, "too_close_to_tell": 1}, "mean_difference": -52.0, "mean_absolute_difference_as_percent_of_the_mean_size": 5.5, "mean_absolute_difference_in_changes_between_members_as_percent_of_their_mean_size": 50.0}, "RPBE against r2SCAN": {"on_each_member's_sign": {"agree": 3, "disagree": 0}, "on_each_pair's_order": {"agree": 2, "disagree": 0, "too_close_to_tell": 1}, "mean_difference": -163.0, "mean_absolute_difference_as_percent_of_the_mean_size": 17.3, "mean_absolute_difference_in_changes_between_members_as_percent_of_their_mean_size": 8.3}, "LDA against r2SCAN": {"on_each_member's_sign": {"agree": 3, "disagree": 0}, "on_each_pair's_order": {"agree": 1, "disagree": 0, "too_close_to_tell": 2}, "mean_difference": -10.7, "mean_absolute_difference_as_percent_of_the_mean_size": 1.1, "mean_absolute_difference_in_changes_between_members_as_percent_of_their_mean_size": 66.7}}}, {"quantity": "the highest energy on the path that relaxes sideways, in mJ/m²", "methods_and_checks": [{"for": ["−2% of biaxial strain", "+2% of biaxial strain"], "about": "r²SCAN relaxed a member in the DFT code, with plane waves and PAW, and any other functional is a single point on that structure, scaled to its own volume but for HSE06 and TASK. The strain lies in the fault's plane, and the crystal is free along the normal. The energy of slip hasn't been checked against measurements. The effect of strain or of carriers hasn't been checked against measurements."}, {"for": ["none"], "about": "r²SCAN relaxed a member in the DFT code, with plane waves and PAW, and any other functional is a single point on that structure, scaled to its own volume but for HSE06 and TASK. The energy of slip hasn't been checked against measurements."}], "members": [{"member": "−2% of biaxial strain", "r2SCAN": 822.0, "PBEsol": 762.0, "RPBE": 667.0, "LDA": 788.0}, {"member": "none", "r2SCAN": 811.0, "PBEsol": 755.0, "RPBE": 659.0, "LDA": 782.0}, {"member": "+2% of biaxial strain", "note": "The free path is highest at its end, so no barrier holds the fault there. Before that it peaks near 0.5 of the vector, at about 784 mJ/m² in r²SCAN, and dips.", "r2SCAN": 815.0, "PBEsol": 801.0, "RPBE": 708.0, "LDA": 854.0}], "agreement": {"margin": 5.0, "all methods": {"on_each_member's_sign": {"agree": 3, "disagree": 0}, "on_each_pair's_order": {"agree": 1, "disagree": 1, "too_close_to_tell": 1}}, "PBEsol against r2SCAN": {"on_each_member's_sign": {"agree": 3, "disagree": 0}, "on_each_pair's_order": {"agree": 1, "disagree": 1, "too_close_to_tell": 1}, "mean_difference": -43.3, "mean_absolute_difference_as_percent_of_the_mean_size": 5.3, "mean_absolute_difference_in_changes_between_members_as_percent_of_their_mean_size": 418.2}, "RPBE against r2SCAN": {"on_each_member's_sign": {"agree": 3, "disagree": 0}, "on_each_pair's_order": {"agree": 1, "disagree": 1, "too_close_to_tell": 1}, "mean_difference": -138.0, "mean_absolute_difference_as_percent_of_the_mean_size": 16.9, "mean_absolute_difference_in_changes_between_members_as_percent_of_their_mean_size": 436.4}, "LDA against r2SCAN": {"on_each_member's_sign": {"agree": 3, "disagree": 0}, "on_each_pair's_order": {"agree": 1, "disagree": 1, "too_close_to_tell": 1}, "mean_difference": -8.0, "mean_absolute_difference_as_percent_of_the_mean_size": 4.2, "mean_absolute_difference_in_changes_between_members_as_percent_of_their_mean_size": 663.6}}}]}